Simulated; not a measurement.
{"formula": "Ba3Bi2O6", "space_group": "P-1", "property": "elastic stiffness", "method": {"name": "r²SCAN, from the stresses under strains of about 1% with the atoms relaxed, at 0 K", "program": "our DFT code", "known_error": "In our tests of r²SCAN on semiconductors and insulators without moments, the bulk modulus was typically 6% from the measured one (167 crystals), and the shear modulus 4%, mostly too high (57)."}, "notes": ["The constants are the independent ones, in Voigt's notation, with x along a and y in the plane of a and b.", "The first three moduli are a polycrystal's, as Hill's means of Reuss's and Voigt's bounds, and they give the sound speeds and the Debye temperature. The hydrostatic bulk modulus is a single crystal's, in the limit of zero pressure. The minimum conductivity is Cahill's estimate of what vibrations alone would carry in the same solid fully disordered, at high temperature, and isn't the crystal's.", "An elastically stable crystal can still have unstable vibrations.", "The values leave out spin–orbit coupling."], "values": {"bulk_modulus_GPa": 38.2, "shear_modulus_GPa": 20.0, "young_modulus_GPa": 51.1, "poisson_ratio": 0.28, "elastically_stable": true, "elastic_constants_GPa": {"C11": 69.2, "C12": 17.3, "C13": 28.6, "C22": 69.1, "C23": 35.0, "C33": 50.8, "C44": 27.7, "C55": 23.0, "C66": 22.1, "C14": 8.2, "C15": 2.7, "C16": 4.5, "C24": 6.0, "C25": 1.2, "C26": 1.6, "C34": 2.5, "C35": 1.9, "C36": 1.4, "C45": 0.2, "C46": -0.7, "C56": 4.2}, "density_g_per_cm3": 6.66, "hydrostatic_bulk_modulus_GPa": 37.4, "bulk_modulus_bounds_GPa": [37.4, 39.0], "shear_modulus_bounds_GPa": [18.3, 21.8], "universal_anisotropy_index": 1.0, "bulk_over_shear_modulus": 1.91, "young_moduli_along_x_y_z_GPa": [50.4, 44.0, 26.7], "linear_compressibilities_along_x_y_z_per_TPa": [9.55, 7.98, 9.23], "longitudinal_sound_speed_km_per_s": 3.12, "transverse_sound_speed_km_per_s": 1.73, "mean_sound_speed_km_per_s": 1.93, "debye_temperature_K": 208, "minimum_lattice_thermal_conductivity_W_per_m_K": 0.48}, "structure": {"cell": {"a": 6.344, "b": 9.93, "c": 12.091, "alpha": 74.26, "beta": 89.59, "gamma": 71.58}, "sites": [["Ba", "1a", 0, 0, 0], ["Ba", "2i", 0.1159, 0.7279, 0.7838], ["Ba", "2i", 0.1799, 0.6026, 0.1997], ["Ba", "2i", 0.4065, 0.2095, 0.4254], ["Ba", "2i", 0.4925, 0.0343, 0.799], ["Bi", "2i", 0.0475, 0.8916, 0.3836], ["Bi", "2i", 0.2535, 0.5029, 0.5742], ["Bi", "2i", 0.3497, 0.3398, 0.989], ["O", "2i", 0.0278, 0.4212, 0.3456], ["O", "2i", 0.1181, 0.8757, 0.2193], ["O", "2i", 0.2229, 0.0391, 0.3699], ["O", "2i", 0.2579, 0.9453, 0.6676], ["O", "2i", 0.2758, 0.32, 0.1562], ["O", "2i", 0.2798, 0.1553, 0.9752], ["O", "2i", 0.3049, 0.7449, 0.9835], ["O", "2i", 0.3115, 0.279, 0.6396], ["O", "2i", 0.4449, 0.5557, 0.6853]], "relaxed_in": "r²SCAN", "starting_structure": "a guess, made by putting other elements into another crystal's structure, and relaxing or resizing it with learned potentials"}, "ground_state": {"method": "r²SCAN", "program": "our DFT code", "energy_above_hull_meV_per_atom": 0, "magnetic_order": "none"}, "notes_on_the_results": {"notes": ["The remaining notes are on the crystal's structure and ground state.", "An estimate puts this formula's other structure higher. It rests on a stored DFT result in VASP's r²SCAN, shifted by a fit to the scale of our DFT code's r²SCAN. Only the shift depends on a structure that a learned potential relaxed.", "Without spin–orbit coupling, a wide gap in r²SCAN of an oxide of Bi is typically within about 10% of the measured edge of absorption."]}, "run_times": {"this_property": ["Our DFT code, r²SCAN relaxation in a fixed cell for the elastic constants, 13 runs (33 atoms, 36 k-points): from 53 s (4 steps) to 75 s (6 steps) on 16 vCPUs (AMD EPYC), summing to 14 min."]}}